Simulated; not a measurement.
{"series": "Adsorption of TiCl4 on monoclinic ZrO₂(001)", "what_changes": "how the surface is ended", "about": "These values are gathered from the members' own records, and the series may have further members that aren't given here. A pair of members is compared in the methods that have both. The methods disagree on it if two put it in opposite orders, each by more than any stated margin, and it's otherwise too close to tell if one is within that margin. Signs are counted likewise. A percentage is null where the mean size is within the margin. Agreement between methods doesn't show that they're right.", "quantities": [{"quantity": "adsorption energy, in eV", "methods_and_checks": ["Plane-wave PAW DFT, with one adsorbate in a periodic slab's cell. A learned potential proposed the poses, r²SCAN+rVV10 relaxed the best, and the other functionals took its lowest structure, which they relaxed again on metals and left as it was elsewhere, so another form may be lower in them. Each value is for the lowest structure found in which the adsorbate stays whole, counted from the clean slab and the free adsorbate, and is negative for binding. A member that reacted in every start, or in effect in its lowest structure, is missing. Reactions weren't searched for and no barrier was calculated, so a member with no remark on a lower product may be only metastable too. Members can also differ in their cell, as each one's coverage shows, and unlike surfaces in their slab's thickness and in how fully they're ended."], "members": [{"member": "bare monoclinic ZrO₂(001)", "note": "0.9 per nm²; Ti bonded to the surface's O at 1.73 Å; counted from a metastable form of the clean slab; the search also met a lower product of a reaction, at -4.07 eV in r²SCAN+rVV10; its class is unchecked against measurements", "r²SCAN+rVV10": -3.04, "rev-vdW-DF2": -2.48, "RPBE-D3": -2.06, "HSE06-D3": -3.4, "ωB97M-V": -3.26}, {"member": "fluorinated monoclinic ZrO₂(001), with 7.5 bridging F per nm²", "note": "0.9 per nm²; Ti bonded to the surface's O at 1.90 Å; its class is unchecked against measurements", "r²SCAN+rVV10": -1.95, "rev-vdW-DF2": -1.56, "RPBE-D3": -1.29, "HSE06-D3": -2.16, "ωB97M-V": -2.07}, {"member": "hydroxylated monoclinic ZrO₂(001), with 7.5 bridging OH per nm²", "note": "0.9 per nm²; Ti bonded to the surface's O at 1.87 Å, hydrogen-bonded; the search also met a lower product of a reaction, at -2.17 eV in r²SCAN+rVV10; its class is unchecked against measurements", "r²SCAN+rVV10": -2.15, "rev-vdW-DF2": -1.74, "RPBE-D3": -1.54, "HSE06-D3": -2.44, "ωB97M-V": -2.29}], "agreement": {"margin": 0.05, "all methods": {"on_each_member's_sign": {"agree": 3, "disagree": 0}, "on_each_pair's_order": {"agree": 3, "disagree": 0}}, "rev-vdW-DF2 against r²SCAN+rVV10": {"on_each_member's_sign": {"agree": 3, "disagree": 0}, "on_each_pair's_order": {"agree": 3, "disagree": 0}, "mean_difference": 0.453, "mean_absolute_difference_as_percent_of_the_mean_size": 19.0, "mean_absolute_difference_in_changes_between_members_as_percent_of_their_mean_size": 15.6}, "RPBE-D3 against r²SCAN+rVV10": {"on_each_member's_sign": {"agree": 3, "disagree": 0}, "on_each_pair's_order": {"agree": 3, "disagree": 0}, "mean_difference": 0.75, "mean_absolute_difference_as_percent_of_the_mean_size": 31.5, "mean_absolute_difference_in_changes_between_members_as_percent_of_their_mean_size": 33.9}, "HSE06-D3 against r²SCAN+rVV10": {"on_each_member's_sign": {"agree": 3, "disagree": 0}, "on_each_pair's_order": {"agree": 3, "disagree": 0}, "mean_difference": -0.287, "mean_absolute_difference_as_percent_of_the_mean_size": 12.0, "mean_absolute_difference_in_changes_between_members_as_percent_of_their_mean_size": 13.8}, "ωB97M-V against r²SCAN+rVV10": {"on_each_member's_sign": {"agree": 3, "disagree": 0}, "on_each_pair's_order": {"agree": 3, "disagree": 0}, "mean_difference": -0.16, "mean_absolute_difference_as_percent_of_the_mean_size": 6.7, "mean_absolute_difference_in_changes_between_members_as_percent_of_their_mean_size": 9.2}}}]}